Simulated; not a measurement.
{"formula": "Ti3Ta3N", "space_group": "Fd-3m", "property": "Bader charges", "method": {"name": "r²SCAN, with Bader's analysis of the density", "program": "our DFT code", "known_error": "In our tests on over 100 crystals, our DFT code's and VASP's mean charges of an element differed by 0.01 e in the median, and by about 0.3 e at most, in perchlorates, where our DFT code's match a calculation with all the electrons."}, "notes": ["Sites are numbered by element in the order of the structure's list, and are given only where an element's atoms differ by 0.05 e or more.", "A Bader charge is not an oxidation state: in a salt it's usually smaller, and in an alloy it also counts how the atoms share the space.", "Our own script averages the atoms' charges, and gives any maximum of the density on a bond between two like atoms of a non-metal or metalloid to those atoms.", "Electrons between the atoms, as in an electride, count as an atom's unless the density has a maximum there.", "The values leave out spin–orbit coupling."], "structure": {"origin_choice": 2, "cell": {"a": 12.057}, "sites": [["Ti", "48f", 0.4455, 0.125, 0.125], ["Ta", "16c", 0, 0, 0], ["Ta", "32e", 0.2135, 0.2135, 0.2135], ["N", "16d", 0.5, 0.5, 0.5]], "relaxed_in": "r²SCAN", "starting_structure": "a guess, made by putting other elements into a known structure and scaling its cell"}, "values": {"mean_charges_e": {"Ti": 1.2, "Ta": -0.59, "N": -1.82}, "charges_of_unlike_sites_e": {"Ta1": -0.69, "Ta2": -0.54}, "mean_basin_volumes_Å3": {"Ti": 11.5, "Ta": 20.6, "N": 13.1}}, "ground_state": {"method": "r²SCAN", "program": "our DFT code", "energy_above_hull_meV_per_atom": 321, "magnetic_order": "none"}, "run_times": {"this_property": ["Our DFT code, r²SCAN single point with Bader charges (28 atoms, 6×6×6 k-mesh): 56 s on 16 vCPUs (AMD EPYC)."]}}